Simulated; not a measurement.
{"series": "Thermal ALD from MoI4 and SiH3N(CH3)2", "what_changes": "the film or its face", "about": "These values are gathered from the members' own records, and the series may have further members that aren't given here. A pair of members is compared in the methods that have both. The methods disagree on it if two put it in opposite orders, each by more than any stated margin, and it's otherwise too close to tell if one is within that margin. Signs are counted likewise. A percentage is null where the mean size is within the margin. Agreement between methods doesn't show that they're right.", "quantities": [{"quantity": "the lowest temperature at which the film grows, limited or not, in K", "methods_and_checks": ["Our own mean-field simulations of thermal ALD on one face of the film, every 25 °C from 50 to 650 °C, with rate constants from plane-wave DFT: rev-vdW-DF2's structures and vibrations, and each functional's single points. The model has only the film's own surface and buries free carbon only where a quantity says so, so it can miss the decomposition that ends a real window. It assumes that by-products never return, so that an uphill cycle can run, that a dose of Si or B limits itself, and that just one layer of a compound film can react in a cycle, and mixes freely. It also assumes that H and a co-reactant's own species don't crowd the precursor's, though in DFT's layers they do. Many windows rest on that, so a note gives rev-vdW-DF2's value with shared crowding where it differs. Each cycle has its own list of steps, whose choice can change a carbon-bearing precursor's growth hundreds of times, and decide whether there is any. A full layer can jam, since a step's products need their whole size in it, which can give a false lack of growth. Growth counts as the film's where it's near its composition, the precursor doesn't go on depositing with its residues, and no one foreign solid stays favoured, with over one atom a nm² of its foreign elements on the face, through all the doses (in unlimited growth, the precursor's) of the last cycle, or of most of the last ones where they swing. One usually is after some dose, so a real film may be impure. Growth doesn't count as self-limited where a longer dose of the precursor, or of a co-reactant with Al or Zn, was found to raise the deposit steeply, to several layers. All four functionals put every checked deposition from a halide, a carbonyl or RuO4 too far uphill, by about half of its enthalpy's mean size, so a lack of growth, or etching, may be false even where they agree. This model missed our pass mark against published processes (70% of each outcome right, and temperatures within 50 K, better than guessing their median and 75% in order). So did an earlier version, whose cases guided its changes. It ran at its own doses, on flat faces, and is fitted to no case, but wasn't built blind to any. Growth counted, self-limited or not, at any temperature that the paper tried, unless one foreign solid stayed favoured. The figures are rev-vdW-DF2's. Its new cases are too few for a pass. Of 6 processes that grew the metal, it grew it in 3, but all of those are just old cases with one more dose. In 6 that grew an oxide or a nitride, it grew no metal, but nothing else either. For 7 precursors, its temperatures of decomposition were a mean 219 K from the published ones (42% of the absolute temperature; +162 K with its sign), or 120 K (23%; +40 K) if their carbon can become graphite, against 85 K for guessing their median. Many of the published ones are only upper bounds, and one is disputed. On the old cases, which are no test of the changes, it grew the metal in 19 of the 24 that did (RPBE in 4, and rev-vdW-DF2 in 2 if every adsorbate crowds every other), and wrongly in 3 of the 11 that didn't. It was off by 78 K (16%; +58 K) in 18 lowest reported temperatures of growth, against 47 K for guessing, and by 267 K (50%; +255 K) in 8 of decomposition, or 126 K (24%; +37 K) with graphite, against 86 K. Temperatures outside 50 to 650 °C count as those ends, and without graphite 9 of the 15 precursors didn't decompose below 650 °C. Most of the processes that grew the metal burn the ligands of Ru, Rh or Ir, and none confirms the model's growth from a chloride, or of a silicide or an aluminide. The model also missed our pass mark on published processes for Co, Cu, Ni, Pt, W and four nitrides, with no silicide or aluminide among them. They were listed beforehand, but the model was then changed after runs on closely related cycles, and a few weren't calculated. In rev-vdW-DF2 it grew the metal in 13 of 15 that did (7 if every adsorbate crowds every other, and 4 in RPBE), though two of those were only a Cu precursor's own decomposition. The count stayed at 13 until more of nitrogen's steps were added, which made it 14, but that came after these results had been seen, so the gain is no test. It grew the metal in just 2 of 12 more that had been set aside as poorer tests. It grew a conducting nitride in 2 of 10 that did, and only from 450 °C. Of 28 that gave an oxide, another nitride or nothing, it wrongly grew the conductor in 11 (4 with that crowding), and nothing in 14. With O₂ or O₃ as the only co-reactant, all 12 processes of Co, Cu, Ni and W really gave oxides, but it gave the metal in 7. It was off by a mean 122 K (23% of the absolute temperature; +89 K with its sign) in 11 lowest reported temperatures of growth, most of all on the nitrides, against 79 K for guessing their median. In 11 temperatures of decomposition, many only bounds and none on Cu or Ni, it was off by 264 K (51%; +264 K), or 135 K (26%; +84 K) with graphite, against 66 K. Those figures count as 650 °C the 2 that didn't grow below that, and the 7 that didn't decompose (1 with graphite)."], "members": [{"member": "Mo₃Si(110)", "note": "None up to 923 K in rev-vdW-DF2, r²SCAN+rVV10, optB88-vdW and RPBE. Any metal from the precursor by itself grows at this compound face's rates, though it would soon cover the face, so such growth may be false. MoI3 leaves as fast as its vapour pressure in the model allows at 425 to 475 °C in r²SCAN+rVV10. That rate is an upper bound, and the pressure can be several powers of ten off, so any etching, onset or end of growth there is unsure. In rev-vdW-DF2 MoI4's dose is over 10,000 times its vapour pressure at 50 to 75 °C, so it would probably just condense there. The model doesn't let it, so any growth there may be false. At 75 °C in optB88-vdW; 75 °C in RPBE the cycles don't settle, but swing, and their mean is given. Such swings need the model's uniform layer, and may not be real."}, {"member": "Mo₅Si₃(110)", "note": "None up to 923 K in rev-vdW-DF2, r²SCAN+rVV10, optB88-vdW and RPBE. Any metal from the precursor by itself grows at this compound face's rates, though it would soon cover the face, so such growth may be false. MoI3 leaves as fast as its vapour pressure in the model allows at 400 to 500 °C in rev-vdW-DF2; 425 to 550 °C in r²SCAN+rVV10; 425 to 525 °C in optB88-vdW. That rate is an upper bound, and the pressure can be several powers of ten off, so any etching, onset or end of growth there is unsure. In rev-vdW-DF2 MoI4's dose is over 10,000 times its vapour pressure at 50 to 75 °C, so it would probably just condense there. The model doesn't let it, so any growth there may be false. Growth counts as self-limited at 525 to 550 °C in r²SCAN+rVV10, though it's unlimited at a lower temperature. Only thresholds tell the two apart, so it may still rise in step with the dose."}, {"member": "hexagonal MoSi₂(10-11)", "note": "None up to 923 K in rev-vdW-DF2, r²SCAN+rVV10, optB88-vdW and RPBE. The cycles already deposit from 548 K in r²SCAN+rVV10 (solid C), and only the favouring of that solid keeps this from counting. How much of it would form wasn't calculated. Any metal from the precursor by itself grows at this compound face's rates, though it would soon cover the face, so such growth may be false. MoI3 leaves as fast as its vapour pressure in the model allows at 425 °C in r²SCAN+rVV10. That rate is an upper bound, and the pressure can be several powers of ten off, so any etching, onset or end of growth there is unsure. In rev-vdW-DF2 MoI4's dose is over 10,000 times its vapour pressure at 50 to 75 °C, so it would probably just condense there. The model doesn't let it, so any growth there may be false. Near or below the simulated amounts of I* and N*, DFT's layers rebuild the face or react, so their saturation is unsure, and a real face may go on reacting."}, {"member": "tetragonal MoSi₂(110)", "note": "With shared crowding, 698 K. Any metal from the precursor by itself grows at this compound face's rates, though it would soon cover the face, so such growth may be false. MoI3 leaves as fast as its vapour pressure in the model allows at 400 to 500 °C in rev-vdW-DF2; 425 to 575 °C in r²SCAN+rVV10; 425 to 525 °C in optB88-vdW. That rate is an upper bound, and the pressure can be several powers of ten off, so any etching, onset or end of growth there is unsure. In rev-vdW-DF2 MoI4's dose is over 10,000 times its vapour pressure at 50 to 75 °C, so it would probably just condense there. The model doesn't let it, so any growth there may be false.", "rev-vdW-DF2": 598.0, "r²SCAN+rVV10": 673.0, "optB88-vdW": 573.0}, {"member": "tetragonal MoSi₂(112)", "note": "None up to 923 K in RPBE. With shared crowding, 823 K. At 275 °C rev-vdW-DF2 favours solid MoI2 after MoI4, by 0.15 eV an atom. The model keeps such atoms on top, for another dose to remove, so a real film may be less pure, or that solid. Any metal from the precursor by itself grows at this compound face's rates, though it would soon cover the face, so such growth may be false. MoI3 leaves as fast as its vapour pressure in the model allows at 425 °C in r²SCAN+rVV10. That rate is an upper bound, and the pressure can be several powers of ten off, so any etching, onset or end of growth there is unsure. In rev-vdW-DF2 MoI4's dose is over 10,000 times its vapour pressure at 50 to 75 °C, so it would probably just condense there. The model doesn't let it, so any growth there may be false. Near or below the simulated amounts of Si*, DFT's layers rebuild the face or react, so their saturation is unsure, and a real face may go on reacting.", "rev-vdW-DF2": 448.0, "optB88-vdW": 473.0}]}, {"quantity": "the lowest temperature at which the precursor by itself goes on depositing its metal, or a carbide, nitride, oxide or phosphide of it, in K", "methods_and_checks": ["Our own mean-field simulations of thermal ALD on one face of the film, every 25 °C from 50 to 650 °C, with rate constants from plane-wave DFT: rev-vdW-DF2's structures and vibrations, and each functional's single points. The model has only the film's own surface and buries free carbon only where a quantity says so, so it can miss the decomposition that ends a real window. It assumes that by-products never return, so that an uphill cycle can run, that a dose of Si or B limits itself, and that just one layer of a compound film can react in a cycle, and mixes freely. It also assumes that H and a co-reactant's own species don't crowd the precursor's, though in DFT's layers they do. Many windows rest on that, so a note gives rev-vdW-DF2's value with shared crowding where it differs. Each cycle has its own list of steps, whose choice can change a carbon-bearing precursor's growth hundreds of times, and decide whether there is any. A full layer can jam, since a step's products need their whole size in it, which can give a false lack of growth. Growth counts as the film's where it's near its composition, the precursor doesn't go on depositing with its residues, and no one foreign solid stays favoured, with over one atom a nm² of its foreign elements on the face, through all the doses (in unlimited growth, the precursor's) of the last cycle, or of most of the last ones where they swing. One usually is after some dose, so a real film may be impure. Growth doesn't count as self-limited where a longer dose of the precursor, or of a co-reactant with Al or Zn, was found to raise the deposit steeply, to several layers. All four functionals put every checked deposition from a halide, a carbonyl or RuO4 too far uphill, by about half of its enthalpy's mean size, so a lack of growth, or etching, may be false even where they agree. This model missed our pass mark against published processes (70% of each outcome right, and temperatures within 50 K, better than guessing their median and 75% in order). So did an earlier version, whose cases guided its changes. It ran at its own doses, on flat faces, and is fitted to no case, but wasn't built blind to any. Growth counted, self-limited or not, at any temperature that the paper tried, unless one foreign solid stayed favoured. The figures are rev-vdW-DF2's. Its new cases are too few for a pass. Of 6 processes that grew the metal, it grew it in 3, but all of those are just old cases with one more dose. In 6 that grew an oxide or a nitride, it grew no metal, but nothing else either. For 7 precursors, its temperatures of decomposition were a mean 219 K from the published ones (42% of the absolute temperature; +162 K with its sign), or 120 K (23%; +40 K) if their carbon can become graphite, against 85 K for guessing their median. Many of the published ones are only upper bounds, and one is disputed. On the old cases, which are no test of the changes, it grew the metal in 19 of the 24 that did (RPBE in 4, and rev-vdW-DF2 in 2 if every adsorbate crowds every other), and wrongly in 3 of the 11 that didn't. It was off by 78 K (16%; +58 K) in 18 lowest reported temperatures of growth, against 47 K for guessing, and by 267 K (50%; +255 K) in 8 of decomposition, or 126 K (24%; +37 K) with graphite, against 86 K. Temperatures outside 50 to 650 °C count as those ends, and without graphite 9 of the 15 precursors didn't decompose below 650 °C. Most of the processes that grew the metal burn the ligands of Ru, Rh or Ir, and none confirms the model's growth from a chloride, or of a silicide or an aluminide. The model also missed our pass mark on published processes for Co, Cu, Ni, Pt, W and four nitrides, with no silicide or aluminide among them. They were listed beforehand, but the model was then changed after runs on closely related cycles, and a few weren't calculated. In rev-vdW-DF2 it grew the metal in 13 of 15 that did (7 if every adsorbate crowds every other, and 4 in RPBE), though two of those were only a Cu precursor's own decomposition. The count stayed at 13 until more of nitrogen's steps were added, which made it 14, but that came after these results had been seen, so the gain is no test. It grew the metal in just 2 of 12 more that had been set aside as poorer tests. It grew a conducting nitride in 2 of 10 that did, and only from 450 °C. Of 28 that gave an oxide, another nitride or nothing, it wrongly grew the conductor in 11 (4 with that crowding), and nothing in 14. With O₂ or O₃ as the only co-reactant, all 12 processes of Co, Cu, Ni and W really gave oxides, but it gave the metal in 7. It was off by a mean 122 K (23% of the absolute temperature; +89 K with its sign) in 11 lowest reported temperatures of growth, most of all on the nitrides, against 79 K for guessing their median. In 11 temperatures of decomposition, many only bounds and none on Cu or Ni, it was off by 264 K (51%; +264 K), or 135 K (26%; +84 K) with graphite, against 66 K. Those figures count as 650 °C the 2 that didn't grow below that, and the 7 that didn't decompose (1 with graphite)."], "members": [{"member": "Mo₃Si(110)", "note": "Any metal from the precursor by itself grows at this compound face's rates, though it would soon cover the face, so such growth may be false. MoI3 leaves as fast as its vapour pressure in the model allows at 425 to 450 °C in r²SCAN+rVV10. That rate is an upper bound, and the pressure can be several powers of ten off, so any etching, onset or end of growth there is unsure. In rev-vdW-DF2 MoI4's dose is over 10,000 times its vapour pressure at 50 to 75 °C, so it would probably just condense there. The model doesn't let it, so any growth there may be false.", "rev-vdW-DF2": 423.0, "r²SCAN+rVV10": 498.0, "optB88-vdW": 448.0, "RPBE": 398.0}, {"member": "Mo₅Si₃(110)", "note": "Any metal from the precursor by itself grows at this compound face's rates, though it would soon cover the face, so such growth may be false. MoI3 leaves as fast as its vapour pressure in the model allows at 400 to 500 °C in rev-vdW-DF2; 425 to 550 °C in r²SCAN+rVV10; 425 to 500 °C in optB88-vdW. That rate is an upper bound, and the pressure can be several powers of ten off, so any etching, onset or end of growth there is unsure. In rev-vdW-DF2 MoI4's dose is over 10,000 times its vapour pressure at 50 to 75 °C, so it would probably just condense there. The model doesn't let it, so any growth there may be false.", "rev-vdW-DF2": 698.0, "r²SCAN+rVV10": 798.0, "optB88-vdW": 673.0, "RPBE": 623.0}, {"member": "hexagonal MoSi₂(10-11)", "note": "Any metal from the precursor by itself grows at this compound face's rates, though it would soon cover the face, so such growth may be false. MoI3 leaves as fast as its vapour pressure in the model allows at 425 °C in r²SCAN+rVV10. That rate is an upper bound, and the pressure can be several powers of ten off, so any etching, onset or end of growth there is unsure. In rev-vdW-DF2 MoI4's dose is over 10,000 times its vapour pressure at 50 to 75 °C, so it would probably just condense there. The model doesn't let it, so any growth there may be false. Near or below the simulated amounts of I*, DFT's layers rebuild the face or react, so their saturation is unsure, and a real face may go on reacting.", "rev-vdW-DF2": 423.0, "r²SCAN+rVV10": 498.0, "optB88-vdW": 423.0, "RPBE": 448.0}, {"member": "tetragonal MoSi₂(110)", "note": "Any metal from the precursor by itself grows at this compound face's rates, though it would soon cover the face, so such growth may be false. MoI3 leaves as fast as its vapour pressure in the model allows at 400 to 475 °C in rev-vdW-DF2; 425 to 575 °C in r²SCAN+rVV10; 425 to 500 °C in optB88-vdW. That rate is an upper bound, and the pressure can be several powers of ten off, so any etching, onset or end of growth there is unsure. In rev-vdW-DF2 MoI4's dose is over 10,000 times its vapour pressure at 50 to 75 °C, so it would probably just condense there. The model doesn't let it, so any growth there may be false.", "rev-vdW-DF2": 648.0, "r²SCAN+rVV10": 748.0, "optB88-vdW": 648.0, "RPBE": 573.0}, {"member": "tetragonal MoSi₂(112)", "note": "Any metal from the precursor by itself grows at this compound face's rates, though it would soon cover the face, so such growth may be false. MoI3 leaves as fast as its vapour pressure in the model allows at 425 °C in r²SCAN+rVV10. That rate is an upper bound, and the pressure can be several powers of ten off, so any etching, onset or end of growth there is unsure. In rev-vdW-DF2 MoI4's dose is over 10,000 times its vapour pressure at 50 to 75 °C, so it would probably just condense there. The model doesn't let it, so any growth there may be false.", "rev-vdW-DF2": 573.0, "r²SCAN+rVV10": 598.0, "optB88-vdW": 598.0, "RPBE": 573.0}], "agreement": {"all methods but RPBE": {"on_each_member's_sign": {"agree": 5, "disagree": 0}, "on_each_pair's_order": {"agree": 8, "disagree": 0, "too_close_to_tell": 2}}, "all methods": {"on_each_member's_sign": {"agree": 5, "disagree": 0}, "on_each_pair's_order": {"agree": 7, "disagree": 0, "too_close_to_tell": 3}}, "r²SCAN+rVV10 against rev-vdW-DF2": {"on_each_member's_sign": {"agree": 5, "disagree": 0}, "on_each_pair's_order": {"agree": 9, "disagree": 0, "too_close_to_tell": 1}, "mean_difference": 75.0, "mean_absolute_difference_as_percent_of_the_mean_size": 13.6, "mean_absolute_difference_in_changes_between_members_as_percent_of_their_mean_size": 22.6}, "optB88-vdW against rev-vdW-DF2": {"on_each_member's_sign": {"agree": 5, "disagree": 0}, "on_each_pair's_order": {"agree": 8, "disagree": 0, "too_close_to_tell": 2}, "mean_difference": 5.0, "mean_absolute_difference_as_percent_of_the_mean_size": 2.7, "mean_absolute_difference_in_changes_between_members_as_percent_of_their_mean_size": 16.1}, "RPBE against rev-vdW-DF2": {"on_each_member's_sign": {"agree": 5, "disagree": 0}, "on_each_pair's_order": {"agree": 8, "disagree": 0, "too_close_to_tell": 2}, "mean_difference": -30.0, "mean_absolute_difference_as_percent_of_the_mean_size": 7.2, "mean_absolute_difference_in_changes_between_members_as_percent_of_their_mean_size": 35.5}}}, {"quantity": "the width of the film's window of self-limited growth up to 400 °C, in K (25 for each temperature in it)", "methods_and_checks": ["Our own mean-field simulations of thermal ALD on one face of the film, every 25 °C from 50 to 650 °C, with rate constants from plane-wave DFT: rev-vdW-DF2's structures and vibrations, and each functional's single points. The model has only the film's own surface and buries free carbon only where a quantity says so, so it can miss the decomposition that ends a real window. It assumes that by-products never return, so that an uphill cycle can run, that a dose of Si or B limits itself, and that just one layer of a compound film can react in a cycle, and mixes freely. It also assumes that H and a co-reactant's own species don't crowd the precursor's, though in DFT's layers they do. Many windows rest on that, so a note gives rev-vdW-DF2's value with shared crowding where it differs. Each cycle has its own list of steps, whose choice can change a carbon-bearing precursor's growth hundreds of times, and decide whether there is any. A full layer can jam, since a step's products need their whole size in it, which can give a false lack of growth. Growth counts as the film's where it's near its composition, the precursor doesn't go on depositing with its residues, and no one foreign solid stays favoured, with over one atom a nm² of its foreign elements on the face, through all the doses (in unlimited growth, the precursor's) of the last cycle, or of most of the last ones where they swing. One usually is after some dose, so a real film may be impure. Growth doesn't count as self-limited where a longer dose of the precursor, or of a co-reactant with Al or Zn, was found to raise the deposit steeply, to several layers. All four functionals put every checked deposition from a halide, a carbonyl or RuO4 too far uphill, by about half of its enthalpy's mean size, so a lack of growth, or etching, may be false even where they agree. This model missed our pass mark against published processes (70% of each outcome right, and temperatures within 50 K, better than guessing their median and 75% in order). So did an earlier version, whose cases guided its changes. It ran at its own doses, on flat faces, and is fitted to no case, but wasn't built blind to any. Growth counted, self-limited or not, at any temperature that the paper tried, unless one foreign solid stayed favoured. The figures are rev-vdW-DF2's. Its new cases are too few for a pass. Of 6 processes that grew the metal, it grew it in 3, but all of those are just old cases with one more dose. In 6 that grew an oxide or a nitride, it grew no metal, but nothing else either. For 7 precursors, its temperatures of decomposition were a mean 219 K from the published ones (42% of the absolute temperature; +162 K with its sign), or 120 K (23%; +40 K) if their carbon can become graphite, against 85 K for guessing their median. Many of the published ones are only upper bounds, and one is disputed. On the old cases, which are no test of the changes, it grew the metal in 19 of the 24 that did (RPBE in 4, and rev-vdW-DF2 in 2 if every adsorbate crowds every other), and wrongly in 3 of the 11 that didn't. It was off by 78 K (16%; +58 K) in 18 lowest reported temperatures of growth, against 47 K for guessing, and by 267 K (50%; +255 K) in 8 of decomposition, or 126 K (24%; +37 K) with graphite, against 86 K. Temperatures outside 50 to 650 °C count as those ends, and without graphite 9 of the 15 precursors didn't decompose below 650 °C. Most of the processes that grew the metal burn the ligands of Ru, Rh or Ir, and none confirms the model's growth from a chloride, or of a silicide or an aluminide. The model also missed our pass mark on published processes for Co, Cu, Ni, Pt, W and four nitrides, with no silicide or aluminide among them. They were listed beforehand, but the model was then changed after runs on closely related cycles, and a few weren't calculated. In rev-vdW-DF2 it grew the metal in 13 of 15 that did (7 if every adsorbate crowds every other, and 4 in RPBE), though two of those were only a Cu precursor's own decomposition. The count stayed at 13 until more of nitrogen's steps were added, which made it 14, but that came after these results had been seen, so the gain is no test. It grew the metal in just 2 of 12 more that had been set aside as poorer tests. It grew a conducting nitride in 2 of 10 that did, and only from 450 °C. Of 28 that gave an oxide, another nitride or nothing, it wrongly grew the conductor in 11 (4 with that crowding), and nothing in 14. With O₂ or O₃ as the only co-reactant, all 12 processes of Co, Cu, Ni and W really gave oxides, but it gave the metal in 7. It was off by a mean 122 K (23% of the absolute temperature; +89 K with its sign) in 11 lowest reported temperatures of growth, most of all on the nitrides, against 79 K for guessing their median. In 11 temperatures of decomposition, many only bounds and none on Cu or Ni, it was off by 264 K (51%; +264 K), or 135 K (26%; +84 K) with graphite, against 66 K. Those figures count as 650 °C the 2 that didn't grow below that, and the 7 that didn't decompose (1 with graphite)."], "members": [{"member": "Mo₃Si(110)", "note": "Any metal from the precursor by itself grows at this compound face's rates, though it would soon cover the face, so such growth may be false. MoI3 leaves as fast as its vapour pressure in the model allows at 425 to 475 °C in r²SCAN+rVV10. That rate is an upper bound, and the pressure can be several powers of ten off, so any etching, onset or end of growth there is unsure. In rev-vdW-DF2 MoI4's dose is over 10,000 times its vapour pressure at 50 to 75 °C, so it would probably just condense there. The model doesn't let it, so any growth there may be false. At 75 °C in optB88-vdW; 75 °C in RPBE the cycles don't settle, but swing, and their mean is given. Such swings need the model's uniform layer, and may not be real.", "rev-vdW-DF2": 0.0, "r²SCAN+rVV10": 0.0, "optB88-vdW": 0.0, "RPBE": 0.0}, {"member": "Mo₅Si₃(110)", "note": "Any metal from the precursor by itself grows at this compound face's rates, though it would soon cover the face, so such growth may be false. MoI3 leaves as fast as its vapour pressure in the model allows at 400 to 500 °C in rev-vdW-DF2; 425 to 550 °C in r²SCAN+rVV10; 425 to 525 °C in optB88-vdW. That rate is an upper bound, and the pressure can be several powers of ten off, so any etching, onset or end of growth there is unsure. In rev-vdW-DF2 MoI4's dose is over 10,000 times its vapour pressure at 50 to 75 °C, so it would probably just condense there. The model doesn't let it, so any growth there may be false. Growth counts as self-limited at 525 to 550 °C in r²SCAN+rVV10, though it's unlimited at a lower temperature. Only thresholds tell the two apart, so it may still rise in step with the dose.", "rev-vdW-DF2": 0.0, "r²SCAN+rVV10": 0.0, "optB88-vdW": 0.0, "RPBE": 0.0}, {"member": "hexagonal MoSi₂(10-11)", "note": "Any metal from the precursor by itself grows at this compound face's rates, though it would soon cover the face, so such growth may be false. MoI3 leaves as fast as its vapour pressure in the model allows at 425 °C in r²SCAN+rVV10. That rate is an upper bound, and the pressure can be several powers of ten off, so any etching, onset or end of growth there is unsure. In rev-vdW-DF2 MoI4's dose is over 10,000 times its vapour pressure at 50 to 75 °C, so it would probably just condense there. The model doesn't let it, so any growth there may be false. Near or below the simulated amounts of I* and N*, DFT's layers rebuild the face or react, so their saturation is unsure, and a real face may go on reacting.", "rev-vdW-DF2": 0.0, "r²SCAN+rVV10": 0.0, "optB88-vdW": 0.0, "RPBE": 0.0}, {"member": "tetragonal MoSi₂(110)", "note": "With shared crowding, 0 K. Any metal from the precursor by itself grows at this compound face's rates, though it would soon cover the face, so such growth may be false. MoI3 leaves as fast as its vapour pressure in the model allows at 400 to 500 °C in rev-vdW-DF2; 425 to 575 °C in r²SCAN+rVV10; 425 to 525 °C in optB88-vdW. That rate is an upper bound, and the pressure can be several powers of ten off, so any etching, onset or end of growth there is unsure. In rev-vdW-DF2 MoI4's dose is over 10,000 times its vapour pressure at 50 to 75 °C, so it would probably just condense there. The model doesn't let it, so any growth there may be false."}, {"member": "tetragonal MoSi₂(112)", "note": "With shared crowding, 0 K. At 275 °C rev-vdW-DF2 favours solid MoI2 after MoI4, by 0.15 eV an atom. The model keeps such atoms on top, for another dose to remove, so a real film may be less pure, or that solid. Any metal from the precursor by itself grows at this compound face's rates, though it would soon cover the face, so such growth may be false. MoI3 leaves as fast as its vapour pressure in the model allows at 425 °C in r²SCAN+rVV10. That rate is an upper bound, and the pressure can be several powers of ten off, so any etching, onset or end of growth there is unsure. In rev-vdW-DF2 MoI4's dose is over 10,000 times its vapour pressure at 50 to 75 °C, so it would probably just condense there. The model doesn't let it, so any growth there may be false. Near or below the simulated amounts of Si*, DFT's layers rebuild the face or react, so their saturation is unsure, and a real face may go on reacting.", "RPBE": 0.0}]}]}